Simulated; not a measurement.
{"material": "P6₃/mmc Sr(0001) on I-42m Ag₂ZnSnS₄(001)", "family": "metals on semiconductors and insulators", "design": {"substrate": "Ag2ZnSnS4", "film": "Sr", "fit": 1}, "method": "Our DFT code. r²SCAN+rVV10 with PAW at 480 eV and a dipole correction, on two stoichiometric slabs that meet at one interface, in vacuum. A metal's slab is about 12 Å thick, and another's about 18 to 22 Å, or less in the densest crystals. The learned potential PET-MAD, with D3, thins the strained film, relaxes each slab's far face, and searches the placings of a few stored endings. It moves a magnetic metal, and some other magnets, only as a whole, and those thin as a usual metal does. For up to three pairs of endings, DFT then relaxes up to 6 Å on each side of the interface, with the rest of the film rigid, and the same atoms of each slab alone. The values are those of the pair with the highest work of separation less the cost of its two cuts, which is the potential's less what the bare slabs gain in DFT. Band edges are the unstrained bulk crystals' in HSE06, plus spin–orbit shifts from r²SCAN in VASP where an element is as heavy as Cu (in a magnet, only with Se, Br, Te or I). They are lined up by the atoms' potentials in each slab's middle, and followed to the interface along any field there. Where a metal's carriers enter r²SCAN's own bands, they are read just behind the relaxed atoms. The crystals were relaxed once beforehand in VASP's r²SCAN+rVV10, and PET-MAD ranked their faces.", "check_against_measurements": {"summary": "The barriers were compared with published measurements on 249 pairs, whatever face was measured and with a pair's two barriers related by its measured gap, and were 0.45 eV off for electrons and 0.53 for holes (root mean square), with the largest misses on wide gaps. Their differences between two substrates under one metal beat predicting none, though for electrons only narrowly without the gaps of over 5 eV, but those between two metals on one substrate didn't: they were 0.44 eV off against 0.38, though 70% of those measured at 0.2 eV or more had the right sign. The works were compared with those of 62 pairs, mostly from liquid drops on ceramics or glass and then raised by 28% (the median by which the solid metals' calculated surface energies exceed their liquids' measured surface tensions), and were 0.76 J/m² too high on average, most of all on nitrides, SiC and diamond, and their differences were worse than predicting none (1.04 against 0.54 J/m²). The dipole is unchecked. Where two metals' barriers were calculated to differ by 0.65 eV or more, the measured difference was typically a third of that, so a ranking of metals is the calculation's, and may not hold in real contacts. The 25 electron barriers that were calculated at 0.6 eV or less, with 1.5 eV or more for holes, were 0.5 eV too low on average. About a fifth of the library was added after this comparison: most of its magnets, ordered alloys and semimetals, every crystal of over 24 atoms, and those with Pr, Nd or a noble gas. Eleven electron barriers with those metals, seven of them Cr's, were then 0.77 eV off, or 0.43 without Cr on BN, which was 2.2 eV too low. Three more were stopped unfinished.", "properties": {"electron barrier": {"bar": "missed, with an error in a change of substrate of 0.63 eV, against a bar of 0.40 and 1.31 for predicting no change", "least_change_taken_as_resolved": "0.65 eV"}, "hole barrier": {"bar": "missed, with an error in a change of substrate of 0.80 eV, against a bar of 0.40 and 1.71 for predicting no change", "least_change_taken_as_resolved": "0.8 eV"}}, "failed": {"a barrier's change between two metals on one substrate": "an error of 0.44 eV, against a bar of 0.40 and 0.38 for predicting no change", "work of separation": "an error in a change of 1.04 J/m², against a bar of 0.45 and 0.54 for predicting no change"}}, "known_limit": "Against measurements of liquid metals on crystals with a gap, this method's works of separation did worse than predicting no change. They are those of ideal, clean faces, and can be many times the measured ones, above all on diamond, SiC and nitrides. Our DFT code often warns that a k-mesh, which is shifted off Γ, lacks the crystal's symmetry. For 107 bulk crystals with that warning, the HSE06 gaps were within 0.1 eV of VASP's. Its effect on the slabs is untested.", "no_result": "In the learned potential PET-MAD the two crystals' atoms mix at once, so the search found no abrupt interface.", "run_times": ["r²SCAN+rVV10 potentials and edges of a bulk crystal in our DFT code (8 atoms): 5 s on 16 vCPUs (AMD EPYC).", "HSE06 band edges of a bulk crystal in our DFT code (8 atoms): 12 s on 16 vCPUs (AMD EPYC)."]}